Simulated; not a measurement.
{"formula": "YAuAl4Si2", "space_group": "R-3m", "property": "plasma frequency and Fermi velocity", "method": {"name": "r²SCAN", "program": "The DFT code and BoltzTraP2 26.3.1", "known_error": "In our tests on 28 metals, its plasma frequencies missed the measured ones by 13% in the median and were mostly too high, most of all in the magnets Fe and FeSn, at 1.7 and 2.6 times the measured."}, "notes": ["BoltzTraP2 interpolated the bands from 169 irreducible k-points. The sums over the Fermi surface are at 300 K, without spin–orbit coupling. The plasma frequency is Drude's, unscreened. All electrons are taken to have one mean free path λ, which isn't calculated. Correlations that make electrons heavier are left out."], "values": {"plasma_frequency_eV": 4.16, "rms_fermi_velocity_1e5_m_per_s": 8.07, "resistivity_times_mean_free_path_1e-16_ohm_m2": 23.6, "lowest_plasma_frequency_eV": 2.12, "highest_plasma_frequency_eV": 4.87, "resistivity_times_mean_free_path_along_best_axis_1e-16_ohm_m2": 17.2, "resistivity_times_mean_free_path_along_worst_axis_1e-16_ohm_m2": 93.0}, "structure": {"cell": {"a": 4.179, "c": 30.724}, "sites": [["Y", "3a", 0, 0, 0], ["Au", "3b", 0, 0, 0.5], ["Al", "6c", 0, 0, 0.1937], ["Al", "6c", 0, 0, 0.4154], ["Si", "6c", 0, 0, 0.2771]], "relaxed_in": "r²SCAN", "starting_structure": "a guess, made by putting other elements into another crystal's structure, and relaxing or resizing it with learned potentials"}, "ground_state": {"method": "r²SCAN", "program": "dft", "energy_above_hull_meV_per_atom": 0, "magnetic_order": "none"}, "notes_on_the_results": {"notes": ["The plasma frequency is 4.87 eV in the ab plane and 2.12 along c, with a root mean square of 4.16. On their own k-mesh, these sums have 0.20 states per eV and atom at the Fermi level.", "The resistivity times λ is 17.2 × 10⁻¹⁶ Ω m² in the ab plane and 93.0 along c, with a harmonic mean of 23.6."]}, "run_times": {"this_property": ["r²SCAN single point with band energies (8 atoms, 392 k-points, bands at 66 k-points): 13 s on 4 vCPUs (AMD EPYC).", "r²SCAN single point with band energies, 2 runs (8 atoms, 392 k-points): 7 s (bands at 169 k-points) and 9 s (bands at 320 k-points) on 16 vCPUs (AMD EPYC).", "BoltzTraP2, band interpolation and Boltzmann transport, 2 runs (8 atoms, 4 bands): 8 s (66 irreducible k-points) and 10 s (169 irreducible k-points) on 4 vCPUs (AMD EPYC).", "Together these used 6.3 vCPU-minutes."]}}